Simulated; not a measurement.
{"formula": "Ti12SnBi3", "space_group": "Pmmm", "property": "plasma frequency and Fermi velocity", "method": {"name": "r²SCAN", "program": "The DFT code and BoltzTraP2 26.3.1", "known_error": "In our tests on 28 metals, its plasma frequencies missed the measured ones by 13% in the median and were mostly too high, most of all in the magnets Fe and FeSn, at 1.7 and 2.6 times the measured."}, "notes": ["BoltzTraP2 interpolated the bands from 855 irreducible k-points. The sums over the Fermi surface are at 300 K, without spin–orbit coupling. The plasma frequency is Drude's, unscreened. All electrons are taken to have one mean free path λ, which isn't calculated. Correlations that make electrons heavier are left out.", "These are the figures of the magnetic order that is given, and can change much with that order.", "The remaining notes are on the crystal's structure and ground state.", "r²SCAN can give a metal moments that are too large, or that the real one lacks, and can choose the wrong order."], "structure": {"cell": {"a": 5.302, "b": 5.303, "c": 10.594}, "sites": [["Ti", "2m", 0, 0.2552, 0], ["Ti", "2n", 0, 0.2488, 0.5], ["Ti", "2s", 0.5, 0, 0.1233], ["Ti", "2s", 0.5, 0, 0.3751], ["Ti", "4x", 0.2529, 0.5, 0.2474], ["Sn", "1f", 0.5, 0.5, 0], ["Bi", "1h", 0.5, 0.5, 0.5], ["Bi", "2q", 0, 0, 0.2498]], "relaxed_in": "r²SCAN", "starting_structure": "a guess, made by putting other elements into another crystal's structure, and relaxing or resizing it with learned potentials"}, "values": {"plasma_frequency_eV": 2.5, "rms_fermi_velocity_1e5_m_per_s": 2.41, "resistivity_times_mean_free_path_1e-16_ohm_m2": 22.0, "lowest_plasma_frequency_eV": 2.48, "highest_plasma_frequency_eV": 2.5, "resistivity_times_mean_free_path_along_best_axis_1e-16_ohm_m2": 21.6, "resistivity_times_mean_free_path_along_worst_axis_1e-16_ohm_m2": 22.4, "spin_polarisation_of_current_percent": 34}, "ground_state": {"method": "r²SCAN", "program": "dft", "energy_above_hull_meV_per_atom": 4, "magnetic_order": "ferromagnetic"}, "notes_on_the_results": {"notes": ["The plasma frequency is 2.50 eV along b, 2.50 along c and 2.48 along a, with a root mean square of 2.50.", "The resistivity times λ is 21.6 × 10⁻¹⁶ Ω m² along a, 21.9 along b and 22.4 along c, with a harmonic mean of 22.0.", "The mean plasma frequency is 2.04 eV for the majority spin and 1.44 eV for the minority spin, which add in squares. In these sums the two spins have 0.30 and 0.46 states per eV and atom, with root-mean-square velocities of 3.13 and 1.78 × 10⁵ m/s. With one relaxation time, the current's spin polarisation is 34%, in favour of the majority spin."]}, "run_times": {"this_property": ["r²SCAN single point with band energies, 8 runs (16 atoms, 320 k-points, spin-polarised): from 53 s (bands at 60 k-points) to 2.7 min (bands at 320 k-points) on 16 vCPUs (AMD EPYC), summing to 14 min.", "BoltzTraP2, band interpolation and Boltzmann transport, 4 runs (16 atoms): from 4 s (29 bands, 132 irreducible k-points) to 9 s (29 bands, 855 irreducible k-points) on 4 vCPUs (Intel Xeon), summing to 23 s.", "Together these used 3.6 vCPU-hours."]}}